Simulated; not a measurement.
{"series": "Thermal ALD from MoO2Cl2 and NH3 and then H2", "what_changes": "the film or its face", "about": "These values are gathered from the members' own records, and the series may have further members that aren't given here. A pair of members is compared in the methods that have both. The methods disagree on it if two put it in opposite orders, each by more than any stated margin, and it's otherwise too close to tell if one is within that margin. Signs are counted likewise. A percentage is null where the mean size is within the margin. Agreement between methods doesn't show that they're right.", "quantities": [{"quantity": "the width of the film's window of self-limited growth up to 400 °C, in K (25 for each temperature in it)", "methods_and_checks": ["Our own mean-field simulations of thermal ALD on one face of the film, every 25 °C from 50 to 650 °C, with rate constants from plane-wave DFT: rev-vdW-DF2's structures and vibrations, and each functional's single points. Doses are 10 Pa of the precursor for 2 s and 100 Pa of each co-reactant for 10 s. optB88-vdW is close kin to rev-vdW-DF2, and RPBE has no dispersion, which can give a molecule a false barrier to landing. The model has only the film's own surface and buries free carbon only where a quantity says so, so it can miss the decomposition that ends a real window. It assumes that by-products never return, so that an uphill cycle can run, that a dose of Si or B limits itself, and that just one layer of a compound film can react in a cycle, and mixes freely. It also assumes that H and a co-reactant's own species don't crowd the precursor's, though in DFT's layers they do. Many windows rest on that, so a note gives rev-vdW-DF2's value with shared crowding where it differs. Each cycle has its own list of steps, whose choice can change a carbon-bearing precursor's growth hundreds of times, and decide whether there is any. A full layer can jam, since a step's products need their whole size in it, which can give a false lack of growth. Growth can be very sensitive to those sizes: making one residue 7% smaller cut one cycle's a hundredfold, and giving fragments that differ only in H their own sizes, in place of one, moved some onsets by over 200 K, in several functionals alike. Growth counts as the film's where it's near its composition, the precursor doesn't go on depositing with its residues, and no one foreign solid stays favoured, with over one atom a nm² of its foreign elements on the face, through all the doses (in unlimited growth, the precursor's) of the last cycle, or of most of the last ones where they swing. One usually is after some dose, so a real film may be impure. Growth doesn't count as self-limited where a longer dose of the precursor, or of a co-reactant with Al or Zn, was found to raise the deposit steeply, to several layers. All four functionals put every checked deposition from a halide, a carbonyl or RuO4 too far uphill, by about half of its enthalpy's mean size, so a lack of growth, or etching, may be false even where they agree. This model missed our pass mark against published processes (70% of each outcome right, and temperatures within 50 K, better than guessing their median and 75% in order). So did an earlier version, whose cases guided its changes. It ran at its own doses, on flat faces, and is fitted to no case, but wasn't built blind to any. Growth counted, self-limited or not, at any temperature that the paper tried, unless one foreign solid stayed favoured. The figures are rev-vdW-DF2's. Its new cases are too few for a pass. Of 6 processes that grew the metal, it grew it in 3, but all of those are just old cases with one more dose. In 6 that grew an oxide or a nitride, it grew no metal, but nothing else either. For 7 precursors, its temperatures of decomposition were a mean 219 K from the published ones (42% of the absolute temperature; +162 K with its sign), or 120 K (23%; +40 K) if their carbon can become graphite, against 85 K for guessing their median. Many of the published ones are only upper bounds, and one is disputed. On the old cases, which are no test of the changes, it grew the metal in 19 of the 24 that did (RPBE in 4, and rev-vdW-DF2 in 2 if every adsorbate crowds every other), and wrongly in 3 of the 11 that didn't. It was off by 78 K (16%; +58 K) in 18 lowest reported temperatures of growth, against 47 K for guessing, and by 267 K (50%; +255 K) in 8 of decomposition, or 126 K (24%; +37 K) with graphite, against 86 K. Temperatures outside 50 to 650 °C count as those ends, and without graphite 9 of the 15 precursors didn't decompose below 650 °C. Most of the processes that grew the metal burn the ligands of Ru, Rh or Ir, and none confirms the model's growth from a chloride, or of a silicide or an aluminide. The model also missed our pass mark on published processes for Co, Cu, Ni, Pt, W and four nitrides, with no silicide or aluminide among them. They were listed beforehand, but the model was then changed after runs on closely related cycles, and a few weren't calculated. In rev-vdW-DF2 it grew the metal in 13 of 15 that did (7 if every adsorbate crowds every other, and 4 in RPBE), though two of those were only a Cu precursor's own decomposition. The count stayed at 13 until more of nitrogen's steps were added, which made it 14, but that came after these results had been seen, so the gain is no test. It grew the metal in just 2 of 12 more that had been set aside as poorer tests. It grew a conducting nitride in 2 of 10 that did, and only from 450 °C. Of 28 that gave an oxide, another nitride or nothing, it wrongly grew the conductor in 11 (4 with that crowding), and nothing in 14. With O₂ or O₃ as the only co-reactant, all 12 processes of Co, Cu, Ni and W really gave oxides, but it gave the metal in 7. It was off by a mean 122 K (23% of the absolute temperature; +89 K with its sign) in 11 lowest reported temperatures of growth, most of all on the nitrides, against 79 K for guessing their median. In 11 temperatures of decomposition, many only bounds and none on Cu or Ni, it was off by 264 K (51%; +264 K), or 135 K (26%; +84 K) with graphite, against 66 K. Those figures count as 650 °C the 2 that didn't grow below that, and the 7 that didn't decompose (1 with graphite)."], "members": [{"member": "Mo(110)", "note": "Near or below the simulated amounts of O*, DFT's layers rebuild the face or react, so their saturation is unsure, and a real face may go on reacting.", "rev-vdW-DF2": 0.0, "r²SCAN+rVV10": 0.0, "optB88-vdW": 0.0, "RPBE": 0.0}, {"member": "β-Mo₂N(001)", "note": "On a nitride the model has only some of the states through which a real cycle may run, and the metal has to lose its halogens and organic ligands before it joins the film. That can decide the outcome, so a lack of growth may be false. In rev-vdW-DF2 a deposit of another composition grows at 375 to 625 °C, which doesn't count as the film. At 375 °C the solids gain 0.94 N for each Mo. MoO2Cl or MoOCl2 leaves as fast as its vapour pressure in the model allows at 450 °C in rev-vdW-DF2; 350 and 500 to 550 °C in r²SCAN+rVV10; 350 and 475 to 525 °C in optB88-vdW. That rate is an upper bound, and the pressure can be several powers of ten off, so any etching, onset or end of growth there is unsure. At 300 and 375 °C in rev-vdW-DF2; 375 to 400 °C in r²SCAN+rVV10; 400 °C in optB88-vdW the cycles don't settle, but swing, and their mean is given. Such swings need the model's uniform layer, and may not be real. Near or below the simulated amounts of N*, DFT's layers rebuild the face or react, so their saturation is unsure, and a real face may go on reacting.", "rev-vdW-DF2": 0.0, "r²SCAN+rVV10": 0.0, "optB88-vdW": 0.0, "RPBE": 0.0}], "agreement": {"margin": 25.0, "all methods but RPBE": {"on_each_member's_sign": {"agree": 0, "disagree": 0, "too_close_to_tell": 2}, "on_each_pair's_order": {"agree": 0, "disagree": 0, "too_close_to_tell": 1}}, "all methods": {"on_each_member's_sign": {"agree": 0, "disagree": 0, "too_close_to_tell": 2}, "on_each_pair's_order": {"agree": 0, "disagree": 0, "too_close_to_tell": 1}}, "r²SCAN+rVV10 against rev-vdW-DF2": {"on_each_member's_sign": {"agree": 0, "disagree": 0, "too_close_to_tell": 2}, "on_each_pair's_order": {"agree": 0, "disagree": 0, "too_close_to_tell": 1}, "mean_difference": 0.0, "mean_absolute_difference_as_percent_of_the_mean_size": null, "mean_absolute_difference_in_changes_between_members_as_percent_of_their_mean_size": null}, "optB88-vdW against rev-vdW-DF2": {"on_each_member's_sign": {"agree": 0, "disagree": 0, "too_close_to_tell": 2}, "on_each_pair's_order": {"agree": 0, "disagree": 0, "too_close_to_tell": 1}, "mean_difference": 0.0, "mean_absolute_difference_as_percent_of_the_mean_size": null, "mean_absolute_difference_in_changes_between_members_as_percent_of_their_mean_size": null}, "RPBE against rev-vdW-DF2": {"on_each_member's_sign": {"agree": 0, "disagree": 0, "too_close_to_tell": 2}, "on_each_pair's_order": {"agree": 0, "disagree": 0, "too_close_to_tell": 1}, "mean_difference": 0.0, "mean_absolute_difference_as_percent_of_the_mean_size": null, "mean_absolute_difference_in_changes_between_members_as_percent_of_their_mean_size": null}}}]}